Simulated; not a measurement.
{"step": "CH3C(CH2)CH3* → CH3C(CH2)CH2* + H*", "face": "Al₃Ta(110)", "method": "r²SCAN+rVV10 single points in two plane-wave PAW programs, our DFT code and VASP 6.6.1 (at 600 eV, mostly on its GW or hard potentials, with real-space projectors and from a rough start in RPBE), on a saddle and the minima on its two sides, as rev-vdW-DF2 made them from a learned potential's path. They share the slab of 84 atoms, the k-mesh and the smearing. Both values are without spin, so that they can be compared. rev-vdW-DF2 found no moment at the saddle, though r²SCAN may have a lower, magnetic state. The minima needn't be the lowest states of the reactants and products, and a star marks what is adsorbed. This tests the programs, and says nothing of the functional's own error.", "bonded": {"before": "no bond to the slab", "top": "C to 1 Al; H to 1 Ta", "after": "C to 1 Al (×2); H to 2 Al and 1 Ta"}, "top_above_the_minimum_before_it_eV": {"our DFT code": 0.981, "VASP": 0.97, "difference": "0.011 eV, 1.1% of their mean size"}, "top_above_the_minimum_after_it_eV": {"our DFT code": 1.269, "VASP": 1.274, "difference": "0.005 eV, 0.4% of their mean size"}, "run_times": ["r²SCAN+rVV10 single point on a slab in our DFT code, with a search for lower electronic states, 3 runs (96 atoms): 144 to 155 s each on 16 vCPUs (AMD EPYC)."]}